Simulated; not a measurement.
{"material": "I4₁/a CaMoO₄(001) on I4₁/amd TiO₂(112)", "family": "junctions of semiconductors and insulators", "design": {"substrate": "TiO2 I4_1/amd", "film": "CaMoO4", "fit": 1}, "method": "One abrupt interface between two stoichiometric slabs in vacuum, at 0 K, with the film strained to the substrate. Indices are on the axes of each space group's standard setting. Each crystal was relaxed beforehand in r²SCAN+rVV10 in VASP. The learned potential PET-MAD ranked its faces and endings, and with D3 chose the arrangement, and but for magnetic metals and some other magnets set the film's thinning and inner displacements and each slab's far face, which DFT holds as they are. r²SCAN+rVV10 in our DFT code (PAW, 480 eV, dipole correction) relaxed up to 6 Å on each side of the interface, and the same atoms of each slab alone, for up to three pairs of endings. The values are those of the pair with the highest work of separation less the cost of its two cuts, which is the potential's less what the bare slabs gain in DFT. Band edges are those of the unstrained bulk crystals in HSE06, plus any spin–orbit shift from r²SCAN in VASP, lined up by the atoms' potentials in each slab's middle, and followed to the interface along any field there.", "check_against_measurements": {"summary": "The valence offsets were compared with published measurements on 103 pairs, whatever face was measured, and the conduction offsets on 40, many of them derived from measured gaps. They were 0.91 and 0.93 eV off (root mean square). Half of the valence offsets were within 0.38 eV, but 19 missed by over 1 eV, and the worst by 3.9 eV. Sorted afterwards, those with a face that is said to be made neutral by a partly filled plane, or with a warning of a field, did no better than predicting no change, and those with a gap of over 6 eV were about 1.2 eV off. The work and the dipole are unchecked. About a fifth of the library was added after this comparison: most of its magnets, ordered alloys and semimetals, every crystal of over 24 atoms, and those with Pr, Nd or a noble gas.", "properties": {"valence offset": {"bar": "missed, with a mean error in a change of 0.92 eV, against a bar of 0.35 and 1.76 for predicting no change", "least_change_taken_as_resolved": "0.95 eV"}, "conduction offset": {"bar": "missed, with a mean error in a change of 0.70 eV, against a bar of 0.35 and 1.42 for predicting no change", "least_change_taken_as_resolved": "0.95 eV"}}}, "known_limit": "Our DFT code often warns that a k-mesh, which is shifted off Γ, lacks the crystal's symmetry. For 107 bulk crystals with that warning, the HSE06 gaps were within 0.1 eV of VASP's. Its effect on the slabs is untested.", "warnings": ["Nothing tests how far the two crystals would react in time, or whether this interface could be grown. Other faces, endings or oxygen contents can give very different values."], "substrate": {"formula": "TiO2", "space_group": "I4_1/amd", "lattice_lengths_A": [3.785, 3.785, 9.516], "face": "(112)", "cells_in_the_ending": 1, "outer_planes_before_relaxing": "O₂, Ti₂ at 1.0 Å, O₂ at 1.9 Å, O₂ at 2.3 Å", "on_the_relaxed_bare_face": "each element's outermost atom lies at a depth of 0.0 Å for O and 1.0 Å for Ti", "hse06_gap_eV": 3.59, "r2scan_rvv10_gap_without_spin_orbit_coupling_eV": 2.48, "spin_orbit_coupling_included": false, "bare_ionisation_energy_eV": 8.77, "bare_electron_affinity_eV": 5.17}, "film": {"formula": "CaMoO4", "space_group": "I4_1/a", "lattice_lengths_A": [5.209, 5.209, 11.305], "face": "(001)", "cells_in_the_ending": 1, "outer_planes_before_relaxing": "O₂, CaMo at 1.0 Å, O₂ at 1.9 Å, O₂ at 2.8 Å", "on_the_relaxed_bare_face": "each element's outermost atom lies at a depth of 0.0 Å for O, 1.0 Å for Mo and 1.1 Å for Ca", "note": "The lattice lengths are the unstrained crystal's, and the bare levels the strained film's.", "hse06_gap_eV": 4.82, "r2scan_rvv10_gap_without_spin_orbit_coupling_eV": 3.75, "spin_orbit_coupling_included": true, "bare_ionisation_energy_eV": 8.54, "bare_electron_affinity_eV": 3.72}, "fit": "1 cell of CaMoO₄(001) on 1 of TiO₂(112), with [010] along [1-10], in 29.2 Å² and 90 atoms; the film is strained by +4.8% and +2.8% in the plane and −2.9% along its normal", "values": {"valence_offset_eV": -0.78, "conduction_offset_eV": 0.45, "work_of_separation_J_per_m2": 1.45, "shortest_distance_across_A": 2.16, "interface_dipole_eV": -1.01, "alignment": "straddling (type I), with the lower conduction edge in TiO₂ and the higher valence edge in TiO₂"}, "standard_errors": {}, "definitions": {"valence_offset_eV": "The film's valence edge less the substrate's.", "conduction_offset_eV": "The film's conduction edge less the substrate's.", "work_of_separation_J_per_m2": "The energy to part the interface into two relaxed slabs, with the film still strained.", "shortest_distance_across_A": "The shortest distance between an atom of the substrate and one of the film.", "interface_dipole_eV": "How far joining raises the film's levels against the substrate's, from where a common vacuum level puts them."}, "search": ["the learned potential PET-MAD, with D3's dispersion, relaxed 32 placings, and has a work of separation of 1.49 J/m² for this one", "TiO₂ ends, before relaxing and in one cell of its face, in O₂, Ti₂ at 1.0 Å, O₂ at 1.9 Å, O₂ at 2.3 Å", "CaMoO₄ ends, before relaxing and in one cell of its face, in O₂, CaMo at 1.0 Å, O₂ at 1.9 Å, O₂ at 2.8 Å"], "other_endings": [], "bonding": "shortest distance across 2.16 Å (O–Ti, the film's atom first); contacts within 1.17 times their covalent radii and 0.7 Å of both atoms' shortest: O–Ti 6.8 per nm² at 2.16–2.20 Å, Ca–O 6.8 per nm² at 2.30–2.46 Å", "structure": {"cell_A": [[5.353, 0.0, 0.0], [0.0, 5.459, 0.0], [0.0, 0.0, 50.4]], "symbols": "O O Ti Ti O O O O Ti Ti O O O O Ti Ti O O O O Ti Ti O O O O Ti Ti O O O O Ti Ti O O O O Ti Ti O O O O Ti Ti O O O O Ca Mo O O O O Ca Mo O O O O Ca Mo O O O O Ca Mo O O O O Ca Mo O O O O Ca Mo O O O O Ca Mo O O", "substrate_atoms": 48, "positions_from_the_learned_potential_A": [[4.09, 4.95, 6.55], [5.28, 2.22, 6.55], [4.23, 1.0, 7.54], [5.14, 3.73, 7.54], [0.07, 0.15, 8.53], [3.95, 2.88, 8.53], [1.33, 3.52, 8.79], [2.68, 0.79, 8.79], [1.42, 5.18, 9.82], [2.59, 2.45, 9.82], [2.69, 4.19, 10.79], [1.33, 1.46, 10.78], [3.99, 2.12, 11.17], [0.02, 4.85, 11.17], [4.01, 3.83, 12.13], [5.35, 1.1, 12.13], [5.35, 2.83, 13.1], [4.01, 0.1, 13.1], [1.34, 0.79, 13.49], [2.68, 3.52, 13.49], [1.34, 2.52, 14.46], [2.68, 5.25, 14.46], [2.68, 1.52, 15.44], [1.34, 4.25, 15.44], [4.01, 4.94, 15.82], [5.35, 2.21, 15.82], [4.01, 1.21, 16.8], [5.35, 3.94, 16.8], [5.35, 0.21, 17.77], [4.01, 2.94, 17.77], [1.34, 3.62, 18.16], [2.68, 0.9, 18.16], [1.34, 5.35, 19.13], [2.68, 2.62, 19.13], [2.69, 4.35, 20.08], [1.3, 1.63, 20.05], [4.0, 2.29, 20.49], [0.0, 5.01, 20.48], [4.03, 4.0, 21.47], [5.34, 1.28, 21.45], [5.27, 2.97, 22.52], [4.1, 0.24, 22.5], [1.41, 1.01, 22.65], [2.62, 3.71, 22.72], [1.37, 2.85, 23.81], [2.6, 0.08, 23.69], [2.56, 1.67, 24.71], [1.33, 4.51, 24.68], [0.49, 5.37, 43.84], [2.79, 1.66, 43.85], [4.33, 3.52, 42.79], [1.64, 0.78, 42.87], [0.74, 2.11, 42.0], [2.56, 4.91, 42.0], [5.18, 4.97, 41.11], [3.48, 2.06, 41.11], [1.65, 3.51, 40.2], [4.33, 0.79, 40.19], [0.23, 1.58, 39.21], [3.07, 5.45, 39.21], [3.08, 2.71, 38.38], [0.23, 4.32, 38.38], [1.65, 0.79, 37.41], [4.33, 3.52, 37.4], [3.52, 4.79, 36.44], [5.14, 2.25, 36.44], [2.47, 2.25, 35.64], [0.84, 4.79, 35.64], [4.33, 0.79, 34.67], [1.65, 3.52, 34.68], [2.91, 4.32, 33.7], [0.4, 2.71, 33.7], [0.4, 5.44, 32.89], [2.91, 1.59, 32.89], [4.33, 3.52, 31.92], [1.65, 0.79, 31.91], [0.85, 2.06, 30.95], [2.46, 4.98, 30.95], [5.12, 4.96, 30.13], [3.53, 2.09, 30.12], [1.69, 3.5, 29.17], [4.32, 0.79, 29.2], [0.23, 1.59, 28.22], [3.06, 0.02, 28.21], [3.12, 2.77, 27.26], [0.28, 4.29, 27.4], [1.55, 0.69, 26.53], [4.46, 3.46, 26.33], [3.82, 4.72, 25.28], [0.03, 2.24, 25.37]], "relaxed_positions_A": [[4.09, 4.95, 6.55], [5.28, 2.22, 6.55], [4.23, 1.0, 7.54], [5.14, 3.73, 7.54], [0.07, 0.15, 8.53], [3.95, 2.88, 8.53], [1.33, 3.52, 8.79], [2.68, 0.79, 8.79], [1.42, 5.18, 9.82], [2.59, 2.45, 9.82], [2.69, 4.19, 10.79], [1.33, 1.46, 10.78], [3.99, 2.12, 11.17], [0.02, 4.85, 11.17], [4.01, 3.83, 12.13], [5.35, 1.1, 12.13], [5.35, 2.83, 13.1], [4.01, 0.1, 13.1], [1.34, 0.79, 13.49], [2.68, 3.52, 13.49], [1.34, 2.52, 14.46], [2.68, 5.25, 14.46], [2.68, 1.52, 15.44], [1.34, 4.25, 15.44], [4.01, 4.94, 15.82], [5.35, 2.21, 15.82], [4.01, 1.21, 16.8], [5.35, 3.94, 16.8], [5.35, 0.21, 17.77], [4.01, 2.94, 17.77], [1.34, 3.62, 18.16], [2.68, 0.9, 18.16], [1.34, 5.35, 19.13], [2.68, 2.62, 19.13], [2.69, 4.35, 20.1], [1.3, 1.63, 20.07], [4.0, 2.3, 20.5], [0.0, 5.02, 20.49], [4.03, 4.02, 21.47], [5.34, 1.3, 21.45], [5.28, 2.99, 22.52], [4.1, 0.25, 22.5], [1.4, 1.01, 22.68], [2.63, 3.71, 22.75], [1.37, 2.87, 23.82], [2.6, 0.1, 23.69], [2.56, 1.68, 24.73], [1.32, 4.52, 24.7], [0.49, 5.36, 43.84], [2.79, 1.65, 43.85], [4.33, 3.51, 42.78], [1.64, 0.78, 42.87], [0.74, 2.11, 41.99], [2.56, 4.91, 42.0], [5.18, 4.97, 41.11], [3.48, 2.06, 41.11], [1.65, 3.51, 40.2], [4.33, 0.79, 40.18], [0.23, 1.57, 39.21], [3.07, 5.45, 39.21], [3.08, 2.71, 38.38], [0.23, 4.32, 38.38], [1.65, 0.79, 37.41], [4.33, 3.51, 37.4], [3.52, 4.79, 36.44], [5.14, 2.25, 36.44], [2.46, 2.25, 35.64], [0.84, 4.79, 35.64], [4.33, 0.78, 34.67], [1.65, 3.52, 34.68], [2.91, 4.32, 33.7], [0.4, 2.71, 33.69], [0.4, 5.44, 32.89], [2.91, 1.59, 32.89], [4.33, 3.52, 31.92], [1.65, 0.78, 31.91], [0.84, 2.06, 30.95], [2.46, 4.98, 30.95], [5.12, 4.96, 30.16], [3.53, 2.09, 30.14], [1.7, 3.49, 29.16], [4.33, 0.79, 29.21], [0.23, 1.58, 28.23], [3.06, 0.02, 28.23], [3.12, 2.76, 27.29], [0.28, 4.29, 27.43], [1.55, 0.68, 26.54], [4.46, 3.46, 26.35], [3.82, 4.72, 25.32], [0.02, 2.25, 25.39]], "largest_force_eV_per_A": 0.01}, "notes_on_the_results": {"warnings": ["In the slab of CaMoO₄, the elements' potentials have shifted from the bulk's by amounts that differ by 0.45 eV, and their mean places its edges."]}, "run_times": ["structure search with the learned potential PET-MAD and D3 (90 atoms): 210 s on 16 vCPUs (AMD EPYC).", "r²SCAN+rVV10 potentials and edges of a bulk crystal in our DFT code, 2 runs (6 to 12 atoms): 6 to 7 s each on 16 vCPUs (AMD EPYC, Intel Xeon).", "HSE06 band edges of a bulk crystal in our DFT code, 2 runs (6 to 12 atoms): 8 to 10 s each on 16 vCPUs (AMD EPYC).", "r²SCAN+rVV10 relaxation of a slab in our DFT code, 3 runs (42 to 90 atoms): 38 to 295 s each on 16 vCPUs (AMD EPYC).", "r²SCAN+rVV10 single point of a slab in our DFT code, 3 runs (42 to 90 atoms): 21 to 61 s each on 16 vCPUs (AMD EPYC, Intel Xeon)."]}